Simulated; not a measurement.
{"reaction": "TaH2Cl3 + SiH4 → TaH3Cl2 + SiH3Cl", "what": "Exchange of ligands in the gas: Cl on Ta changes places with H on the Si of SiH4.", "about": "One reaction of two uncharged molecules in the gas. The first is a precursor for atomic layer or chemical vapour deposition, a fragment of one or the product of its earlier exchanges, and the other a co-reactant, etchant, by-product or radical that it may meet. Such reactions run where doses overlap, and are only analogues of those on a surface. The reaction was listed by rule, so the same pair may react faster in another way, and its molecules may never have been made. Each is taken as a monomer, though some, such as BH3 and many of Al's, dimerise. Formulas show which atoms are joined, and no multiple bonds.", "method": {"program": "PySCF 2.15.1, in Gaussian basis sets with density fitting. Elements beyond Kr have scalar-relativistic core potentials, and lighter ones no relativity.", "search": "The learned potential OrbMol-v2 searched each molecule's shapes, conformers and spins. It sought the path from random guesses with the bonds half made, and by drawing the free molecules together, and followed each saddle down on both sides. Isomers of one complex are taken to interconvert freely.", "structures": "The lowest few forms of each molecule and the lowest path's saddles were relaxed in ωB97X-D3(BJ), in def2-TZVP with def2-SVP on C and H. So were that path's intermediates, and the reactants' complex and the deepest one where the potential binds them by over 34 kJ/mol, in one whole spin. That functional also gave the harmonic vibrations (by finite differences), the dipoles, the Mayer bond orders and the Hirshfeld charges, whose free atoms are spherical, spin-restricted Hartree–Fock ones.", "energies": "Single points on those structures in def2-TZVPD, with no counterpoise correction. ωB97M-V is the main method, and each molecule has the spin that is lowest in it. Open shells are unrestricted, and so is a singlet saddle, pair's complex or molecule with a partly filled d shell, where ωB97X-D3(BJ) finds that lower. Those states were tested for stability only in that functional, from which the others start. The d⁰ molecules of Cr, Ru and Os were tested too, unless a doubt says otherwise, but are taken as open shells only where all four functionals prefer that by 8 kJ/mol or more, since exact exchange favours it. Other singlet molecules are restricted and untested. r²SCAN has no exact exchange, and usually puts barriers too low. Spin–orbit coupling is left out, but for the levels of free O, OH and halogen atoms, which are from separate first-order PBE0 runs in our DFT code.", "CCSD(T)": "On restricted Hartree–Fock orbitals with a frozen core, in def2-TZVPP, plus MP2's change on going to def2-QZVPP. It isn't extrapolated to a complete basis. Transition metals' outer s and p shells, and the d shells of Ga to Br and In to I, are correlated in these valence bases with no counterpoise correction, which overbinds their saddles and complexes (by up to 26 kJ/mol, or 39%, in a few tests in MP2).", "thermal_terms": "Ideal gases at 1 bar, of rigid rotors with unscaled harmonic vibrations, each in one conformer. The entropy of modes under about 100 cm⁻¹ is damped by Grimme's formula. All the methods share these terms.", "rates": "Transition-state theory from the free reactants over each saddle, with Eckart's tunnelling. That is in series with their meeting, as hard spheres 5 Å across, and with the products' parting, by detailed balance with such a meeting (or for a single product, with its falling apart at kT/h). They're forward rates, in the limit of high pressure, with any complex in a steady state. An error of 10 kJ/mol changes one eightfold at 300 °C. The shared entropies' error can be tenfold too, and isn't in the spread."}, "known_errors": ["Against measurements on small molecules, ωB97M-V missed three of our five marks. Its reaction enthalpies are off by 7 kJ/mol on average (8%) in 27 cases with no transition metal, which passed, and by 20 (24%) in 14 with one, which missed. Its 16 rates of abstraction are off threefold on average, which passed. Its 12 other rates are off twentyfold, and their changes between like cases by 106%, which missed. The worst are its only two of transition metals: Ti(NMe2)4 with NH3 is ten million times too slow, for no known reason, and Fe(CO)4 with H2, which changes spin, 20,000 times too fast. Its 20 activation energies are off by 7 kJ/mol (42%), which missed. In that order CCSD(T), which lacks that Ti case, is off by 6%, 16%, elevenfold, eightfold and 21%. Four more cases have no calculated rate. Nearly all the rates are of silanes and germanes, and none is of Mo, W, Ru, Rh or Ir, nor of an exchange between centres, a silylation, an addition to an oxo or a transfer of O.", "In 47 random cases with a rate, most of them small, a separate search from other random starts gave one over ten times higher in 1 (2%), by 300,000 times, and over ten times lower in 2.", "DFT refines only the potential's lowest saddle for a stage, unless that fails. "], "molecules": {"TaH2Cl3": {"spin": "singlet", "reacting_bonds": ["Ta–Cl 2.28 Å, order 1.21"], "charges_e": ["Ta +0.57"], "dipole_D": 0.38, "symmetry_number": 2}, "SiH4": {"spin": "singlet", "reacting_bonds": ["Si–H 1.48 Å, order 0.96"], "charges_e": ["Si +0.29"], "dipole_D": 0.0, "symmetry_number": 12}, "TaH3Cl2": {"spin": "singlet", "reacting_bonds": ["Ta–H 1.73 Å, order 0.95"], "charges_e": ["Ta +0.52"], "dipole_D": 1.25, "symmetry_number": 2}, "SiH3Cl": {"spin": "singlet", "reacting_bonds": ["Si–Cl 2.05 Å, order 1.13"], "charges_e": ["Si +0.34"], "dipole_D": 1.34, "symmetry_number": 3}}, "reaction_enthalpy_at_298_K_kJ_mol": {"ωB97M-V": 57.7, "PW6B95-D3(BJ)": 68.8, "PBE0-D3(BJ)": 65.0, "r²SCAN-D4": 74.2, "CCSD(T)": 61.6, "range": "16.5 kJ/mol, 25% of their mean size", "signs": "agree"}, "of_which_zero_point_kJ_mol": -0.9, "reaction_entropy_at_298_K_J_mol_K": 21.8, "ωB97M-V_reaction_free_energy_at_1_bar_kJ_mol": {"100 °C": 49.3, "200 °C": 46.8, "300 °C": 44.1, "400 °C": 41.5}, "paths": [{"whole_spin": "singlet", "tries": 192, "path": "The lowest found. A lower one may exist.", "stages": [{"saddle_between": "the reactants' complex and the products' complex, by descents in DFT", "imaginary_mode_cm-1": "231i", "enthalpy_over_the_free_reactants_at_298_K_kJ_mol": {"ωB97M-V": 74.8, "PW6B95-D3(BJ)": 72.7, "PBE0-D3(BJ)": 69.2, "r²SCAN-D4": 78.4, "CCSD(T)": 75.0, "range": "9.2 kJ/mol, 12% of their mean size", "signs": "agree"}, "of_which_zero_point_kJ_mol": 7.8, "entropy_at_298_K_J_mol_K": -144.3, "parting": ["Ta–Cl 2.51 Å, order 0.56", "Si–H 1.76 Å, order 0.35"], "forming": ["Ta–H 1.81 Å, order 0.54", "Si–Cl 2.28 Å, order 0.69"], "other_bonds_between_the_two": ["Ta–Si 3.17 Å, order 0.23"], "charge_on_the_first_reactants_atoms_e": 0.02, "structure_Å": "Ta 0.00 0.00 0.00; Cl 1.94 0.71 -0.89; Cl -1.36 1.84 0.19; Cl -1.89 -1.24 1.08; H -0.43 -0.97 -1.38; H 0.76 -0.49 1.49; Si -0.37 -2.94 1.13; H 1.00 -3.06 1.67; H -0.63 -3.73 -0.10; H 0.38 -1.77 0.05; H -1.20 -3.54 2.22"}]}], "rates": {"°C": [100, 200, 300, 400], "log10_rate_constant_cm3_per_molecule_and_s": {"ωB97M-V": [-24.5, -22.1, -20.6, -19.4], "PW6B95-D3(BJ)": [-24.2, -21.9, -20.4, -19.3], "PBE0-D3(BJ)": [-23.7, -21.5, -20.1, -19.0], "r²SCAN-D4": [-25.0, -22.5, -20.9, -19.7], "CCSD(T)": [-24.5, -22.1, -20.6, -19.5], "range": [1.3, 1.0, 0.8, 0.7]}, "ωB97M-V_log10_chance_per_collision": [-15.1, -12.8, -11.3, -10.2], "ωB97M-V_limited_at_300_°C_by": "a saddle", "ωB97M-V_tunnelling_factor_at_the_highest_saddle": [1.0, 1.0, 1.0, 1.0]}, "run_times": ["search over shapes, conformers and spins, with the learned potential OrbMol-v2, 4 runs (5 to 6 atoms): 12 to 31 s each on 4 vCPUs (AMD EPYC, Intel Xeon).", "ωB97X-D3(BJ) relaxations and vibrations, and single points in four functionals, in PySCF, 3 runs (6 atoms): 126 to 275 s each on 8 vCPUs (Intel Xeon).", "search for forms with the ligands in other places, with the learned potential OrbMol-v2, 2 runs (6 atoms): 18 to 31 s each on 4 vCPUs (AMD EPYC, Intel Xeon).", "ωB97X-D3(BJ) relaxations and vibrations, and single points in four functionals, in PySCF, 3 runs (5 to 6 atoms): 24 to 171 s each on 4 vCPUs (AMD EPYC).", "search for a reaction's path, with the learned potential OrbMol-v2, 2 runs (11 atoms): 277 to 515 s each on 16 vCPUs (AMD EPYC).", "ωB97X-D3(BJ) saddle search and vibrations, and single points in four functionals, in PySCF (11 atoms): 1,167 s on 8 vCPUs (AMD EPYC).", "CCSD(T) in a triple-zeta basis, and MP2 in that and a quadruple-zeta one, in PySCF (11 atoms): 973 s on 16 vCPUs (AMD EPYC).", "CCSD(T) in a triple-zeta basis, and MP2 in that and a quadruple-zeta one, in PySCF, 2 runs (6 atoms): 83 to 424 s each on 8 vCPUs (AMD EPYC).", "CCSD(T) in a triple-zeta basis, and MP2 in that and a quadruple-zeta one, in PySCF, 2 runs (5 atoms): 24 to 38 s each on 4 vCPUs (AMD EPYC)."]}